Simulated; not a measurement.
{"material": "P4/mmm MnPt(110) on P6₃mc ZnS(10-10) [4H polytype]", "family": "metals on semiconductors and insulators", "design": {"substrate": "ZnS P6_3mc", "film": "MnPt", "fit": 1}, "method": "One abrupt interface between two stoichiometric slabs in vacuum, at 0 K, with the film strained to the substrate. Indices are on the axes of each space group's standard setting. Each crystal was relaxed beforehand in r²SCAN+rVV10 in VASP. The learned potential PET-MAD ranked its faces and endings, and with D3 chose the arrangement, and but for magnetic metals and some other magnets set the film's thinning and inner displacements and each slab's far face, which DFT holds as they are. r²SCAN+rVV10 in our DFT code (PAW, 480 eV, dipole correction) relaxed up to 6 Å on each side of the interface, and the same atoms of each slab alone, for up to three pairs of endings. The values are those of the pair with the highest work of separation less the cost of its two cuts, which is the potential's less what the bare slabs gain in DFT. Band edges are those of the unstrained bulk crystals in HSE06, plus any spin–orbit shift from r²SCAN in VASP, lined up by the atoms' potentials in each slab's middle, and followed to the interface along any field there.", "check_against_measurements": {"summary": "The barriers were compared with published measurements on 249 pairs, whatever face was measured and with a pair's two barriers related by its measured gap, and were 0.45 eV off for electrons and 0.53 for holes (root mean square), with the largest misses on wide gaps. Their differences between two substrates under one metal beat predicting none, though for electrons only narrowly without the gaps of over 5 eV, but those between two metals on one substrate didn't: they were 0.44 eV off against 0.38, though 70% of those measured at 0.2 eV or more had the right sign. The works were compared with those of 62 pairs, mostly from liquid drops on ceramics or glass and then raised by 28% (the median by which the solid metals' calculated surface energies exceed their liquids' measured surface tensions), and were 0.76 J/m² too high on average, most of all on nitrides, SiC and diamond, and their differences were worse than predicting none (1.04 against 0.54 J/m²). The dipole is unchecked. Where two metals' barriers were calculated to differ by 0.65 eV or more, the measured difference was typically a third of that, so a ranking of metals is the calculation's, and may not hold in real contacts. The 25 electron barriers that were calculated at 0.6 eV or less, with 1.5 eV or more for holes, were 0.5 eV too low on average. About a fifth of the library was added after this comparison: most of its magnets, ordered alloys and semimetals, every crystal of over 24 atoms, and those with Pr, Nd or a noble gas. Eleven electron barriers with those metals, seven of them Cr's, were then 0.77 eV off, or 0.43 without Cr on BN, which was 2.2 eV too low. Three more were stopped unfinished.", "properties": {"electron barrier": {"bar": "missed, with an error in a change of substrate of 0.63 eV, against a bar of 0.40 and 1.31 for predicting no change", "least_change_taken_as_resolved": "0.65 eV"}, "hole barrier": {"bar": "missed, with an error in a change of substrate of 0.80 eV, against a bar of 0.40 and 1.71 for predicting no change", "least_change_taken_as_resolved": "0.8 eV"}}, "failed": {"a barrier's change between two metals on one substrate": "an error of 0.44 eV, against a bar of 0.40 and 0.38 for predicting no change", "work of separation": "an error in a change of 1.04 J/m², against a bar of 0.45 and 0.54 for predicting no change"}}, "known_limit": "Against measurements of liquid metals on crystals with a gap, this method's works of separation did worse than predicting no change. They are those of ideal, clean faces, and can be many times the measured ones, above all on diamond, SiC and nitrides.", "warnings": ["r²SCAN often makes a magnetic metal's moments too large, as it may MnPt's.", "Nothing tests how far the two crystals would react in time, or whether this interface could be grown. Other faces, endings or oxygen contents can give very different values."], "caution": "Some of these results are doubtful; see the notes after them.", "substrate": {"formula": "ZnS", "space_group": "P6_3mc", "lattice_lengths_A": [3.796, 3.796, 12.425], "face": "(10-10)", "cells_in_the_ending": 1, "outer_planes_before_relaxing": "ZnS, Zn₂S₂ at 1.1 Å, ZnS at 2.2 Å", "on_the_relaxed_bare_face": "each element's outermost atom lies at a depth of 0.0 Å for S and 0.7 Å for Zn", "hse06_gap_eV": 3.44, "r2scan_rvv10_gap_without_spin_orbit_coupling_eV": 2.73, "spin_orbit_coupling_included": true, "bare_ionisation_energy_eV": 6.83, "bare_electron_affinity_eV": 3.39}, "film": {"formula": "MnPt", "space_group": "P4/mmm", "lattice_lengths_A": [2.826, 2.826, 3.649], "face": "(110)", "cells_in_the_ending": 1, "outer_planes_before_relaxing": "MnPt, MnPt at 2.0 Å", "on_the_relaxed_bare_face": "each element's outermost atom lies at a depth of 0.0 Å for Mn and 0.2 Å for Pt", "note": "The lattice lengths are the unstrained crystal's, and the bare levels the strained film's.", "bare_work_function_eV": 4.46}, "fit": "3 cells of MnPt(110) on 1 of ZnS(10-10), with [001] along [1-210], in 47.2 Å² and 84 atoms; the film is strained by +4.0% and +3.6% in the plane and −4.2% along its normal", "values": {"electron_barrier_eV": 1.5, "hole_barrier_eV": 1.94, "work_of_separation_J_per_m2": 1.52, "shortest_distance_across_A": 2.48, "interface_dipole_eV": -0.44}, "standard_errors": {}, "definitions": {"electron_barrier_eV": "The substrate's conduction edge less the Fermi level.", "hole_barrier_eV": "The Fermi level less the substrate's valence edge.", "work_of_separation_J_per_m2": "The energy to part the interface into two relaxed slabs, with the film still strained.", "shortest_distance_across_A": "The shortest distance between an atom of the substrate and one of the film.", "interface_dipole_eV": "How far joining raises the film's levels against the substrate's, from where a common vacuum level puts them."}, "search": ["the learned potential PET-MAD, with D3's dispersion, relaxed 32 placings, and has a work of separation of 2.05 J/m² for this one", "ZnS ends, before relaxing and in one cell of its face, in ZnS, Zn₂S₂ at 1.1 Å, ZnS at 2.2 Å", "MnPt ends, before relaxing and in one cell of its face, in MnPt, MnPt at 2.0 Å", "this ZnS is the 4H polytype, with four planes of anions to a repeat", "MnPt's (110) is (100) on the fcc-like axes that are often used for it", "the potential has no spin, and was given V in place of Mn", "in the search, magnetic MnPt kept its bulk's structure throughout"], "other_endings": [], "bonding": "shortest distance across 2.48 Å (Pt–S, the film's atom first); contacts within 1.17 times their covalent radii and 0.7 Å of both atoms' shortest: Pt–S 4.2 per nm² at 2.48–2.77 Å, Mn–S 8.5 per nm² at 2.51–2.74 Å, Pt–Zn 6.4 per nm² at 2.68 Å, Mn–Zn 8.5 per nm² at 2.72–2.91 Å", "magnetism": ["bulk MnPt is antiferromagnetic, with 4.0 µB on Mn, which came lowest from 6 collinear starts in VASP's r²SCAN before it was relaxed, by 72 meV for each magnetic atom; longer and non-collinear orders weren't tried, and the real crystal's may differ", "in our DFT code's spheres, which differ from VASP's, its magnetic atoms nearest the interface have 4.0 to 4.1 µB on Mn, against 4.3 µB on Mn at the bare face; inside the slab they have 4.0 to 4.1 µB on Mn", "MnPt's cells are counted as magnetic ones, and its slab's moments needn't cancel", "with spins started as in the bulk, the joined cell has −0.3 µB, and its parts −0.1"], "moments_of_the_structures_atoms_bohr_magnetons": [0.0, 0.0, 0.0, 0.0, -0.0, 0.0, 0.0, 0.0, 0.0, 0.0, -0.0, 0.0, 0.0, 0.0, 0.0, 0.0, 0.0, 0.0, -0.0, 0.0, 0.0, 0.0, 0.0, 0.0, 0.0, -0.0, -0.0, 0.0, 0.0, 0.0, 0.0, 0.0, 0.0, -0.0, -0.0, 0.0, 0.0, 0.0, 0.0, 0.01, 0.0, -0.01, 0.0, 0.01, 0.03, 0.0, -0.01, 0.04, 0.01, -4.28, 4.06, -0.07, 0.04, -4.06, 4.09, -0.02, 0.05, -4.04, 4.14, 0.11, 0.01, -4.28, 4.07, -0.06, 0.03, -4.05, 4.07, -0.06, 0.06, -4.01, 4.14, -0.02, 0.0, -4.28, 4.07, -0.06, 0.04, -4.07, 4.02, -0.05, 0.06, -4.02, 4.02, -0.04], "structure": {"cell_A": [[3.796, 0.0, 0.0], [0.0, 12.425, 0.0], [0.0, 0.0, 43.2]], "symbols": "Zn S Zn Zn S S Zn S Zn S Zn Zn S S Zn S Zn S Zn Zn S S Zn S Zn S Zn Zn S S Zn S Zn S Zn Zn S S Zn S Zn S Zn Zn S S Zn S Pt Mn Mn Pt Pt Mn Mn Pt Pt Mn Mn Pt Pt Mn Mn Pt Pt Mn Mn Pt Pt Mn Mn Pt Pt Mn Mn Pt Pt Mn Mn Pt Pt Mn Mn Pt", "substrate_atoms": 48, "positions_from_the_learned_potential_A": [[3.8, 2.66, 7.45], [3.79, 0.62, 6.77], [1.89, 12.23, 7.83], [1.89, 6.01, 8.58], [1.9, 9.95, 7.9], [1.9, 3.84, 8.0], [3.79, 9.54, 9.05], [3.79, 7.03, 9.15], [1.9, 2.98, 10.28], [1.9, 0.69, 10.15], [3.79, 12.41, 11.3], [0.0, 6.2, 11.36], [3.8, 10.08, 11.33], [3.8, 3.87, 11.29], [1.9, 9.32, 12.41], [1.9, 6.99, 12.41], [0.0, 3.11, 13.5], [0.0, 0.78, 13.5], [1.9, 12.42, 14.6], [1.9, 6.21, 14.6], [1.9, 10.1, 14.6], [1.9, 3.89, 14.6], [3.8, 9.32, 15.69], [3.8, 6.99, 15.69], [1.9, 3.11, 16.79], [1.9, 0.78, 16.79], [0.0, 12.42, 17.88], [0.0, 6.21, 17.88], [0.0, 10.1, 17.88], [0.0, 3.89, 17.88], [1.9, 9.32, 18.98], [1.9, 6.99, 18.98], [0.0, 3.11, 20.08], [0.0, 0.78, 20.08], [1.9, 12.39, 21.15], [1.89, 6.26, 21.17], [1.9, 10.06, 21.21], [1.9, 3.94, 21.14], [3.79, 9.34, 22.34], [3.79, 6.98, 22.34], [1.9, 3.11, 23.27], [1.9, 0.82, 23.29], [3.79, 1.03, 24.99], [3.79, 5.98, 24.43], [3.79, 10.32, 24.48], [3.8, 3.68, 24.5], [1.89, 11.51, 24.98], [1.89, 7.31, 25.4], [1.9, 2.97, 36.43], [3.79, 0.9, 36.43], [3.79, 2.97, 34.51], [1.9, 0.9, 34.51], [1.9, 2.97, 32.6], [3.79, 0.9, 32.6], [3.79, 2.97, 30.69], [1.9, 0.9, 30.69], [1.9, 2.97, 28.77], [3.79, 0.9, 28.77], [3.79, 2.97, 26.86], [1.9, 0.9, 26.86], [1.9, 11.26, 36.43], [3.79, 9.18, 36.43], [3.79, 11.26, 34.51], [1.9, 9.18, 34.51], [1.9, 11.26, 32.6], [3.79, 9.18, 32.6], [3.79, 11.26, 30.69], [1.9, 9.18, 30.69], [1.9, 11.26, 28.77], [3.79, 9.18, 28.77], [3.79, 11.26, 26.86], [1.9, 9.18, 26.86], [1.9, 7.11, 36.43], [3.79, 5.04, 36.43], [3.79, 7.11, 34.51], [1.9, 5.04, 34.51], [1.9, 7.11, 32.6], [3.79, 5.04, 32.6], [3.79, 7.11, 30.69], [1.9, 5.04, 30.69], [1.9, 7.11, 28.77], [3.79, 5.04, 28.77], [3.79, 7.11, 26.86], [1.9, 5.04, 26.86]], "relaxed_positions_A": [[3.8, 2.66, 7.45], [3.79, 0.62, 6.77], [1.89, 12.23, 7.83], [1.89, 6.01, 8.58], [1.9, 9.95, 7.9], [1.9, 3.84, 8.0], [3.79, 9.54, 9.05], [3.79, 7.03, 9.15], [1.9, 2.98, 10.28], [1.9, 0.69, 10.15], [3.79, 12.41, 11.3], [0.0, 6.2, 11.36], [3.8, 10.08, 11.33], [3.8, 3.87, 11.29], [1.9, 9.32, 12.41], [1.9, 6.99, 12.41], [0.0, 3.11, 13.5], [0.0, 0.78, 13.5], [1.9, 12.42, 14.6], [1.9, 6.21, 14.6], [1.9, 10.1, 14.6], [1.9, 3.89, 14.6], [3.8, 9.32, 15.69], [3.8, 6.99, 15.69], [1.9, 3.11, 16.79], [1.9, 0.78, 16.79], [0.0, 12.42, 17.88], [0.0, 6.21, 17.88], [0.0, 10.1, 17.88], [0.0, 3.89, 17.88], [1.9, 9.32, 18.98], [1.9, 6.99, 18.98], [0.0, 3.11, 20.08], [0.0, 0.78, 20.08], [1.9, 12.44, 21.19], [1.9, 6.22, 21.16], [1.9, 10.11, 21.17], [1.9, 3.89, 21.18], [3.8, 9.41, 22.31], [3.8, 7.03, 22.24], [1.9, 3.09, 23.35], [1.9, 0.76, 23.38], [3.8, 0.89, 25.08], [3.8, 6.1, 24.32], [3.8, 10.05, 24.53], [3.8, 3.8, 24.51], [1.9, 11.27, 25.07], [1.9, 6.89, 25.59], [1.9, 2.89, 36.68], [3.8, 0.82, 36.68], [3.8, 2.89, 34.77], [1.9, 0.82, 34.77], [1.9, 2.89, 32.86], [3.8, 0.82, 32.86], [3.8, 2.86, 30.89], [1.9, 0.84, 30.88], [1.9, 2.88, 28.9], [3.8, 0.84, 28.89], [3.8, 2.93, 26.88], [1.9, 0.74, 26.97], [1.9, 11.18, 36.68], [3.8, 9.11, 36.68], [3.8, 11.18, 34.77], [1.9, 9.11, 34.77], [1.9, 11.18, 32.86], [3.8, 9.11, 32.86], [3.8, 11.22, 30.93], [1.9, 9.13, 30.97], [1.9, 11.18, 29.01], [3.8, 9.15, 29.06], [3.8, 11.16, 27.04], [1.9, 9.12, 27.24], [1.9, 7.03, 36.68], [3.8, 4.96, 36.68], [3.8, 7.03, 34.77], [1.9, 4.96, 34.77], [1.9, 7.03, 32.86], [3.8, 4.96, 32.86], [3.8, 7.03, 30.98], [1.9, 4.92, 30.94], [1.9, 7.05, 29.14], [3.8, 4.92, 29.02], [3.8, 7.07, 27.23], [1.9, 5.03, 27.22]], "largest_force_eV_per_A": 0.052}, "notes_on_the_results": {"warnings": ["The joined cell has rearranged, moving an atom of Zn in ZnS by 2.0 Å, and another search could end elsewhere."]}, "run_times": ["structure search with the learned potential PET-MAD and D3 (84 atoms): 179 s on 16 vCPUs (AMD EPYC).", "r²SCAN+rVV10 potentials and edges of a bulk crystal in our DFT code (8 atoms): 7 s on 16 vCPUs (AMD EPYC).", "HSE06 band edges of a bulk crystal in our DFT code (8 atoms): 20 s on 16 vCPUs (Intel Xeon).", "r²SCAN+rVV10 relaxation of a slab in our DFT code, 3 runs (36 to 84 atoms): 33 to 761 s each on 16 vCPUs (AMD EPYC, Intel Xeon).", "r²SCAN+rVV10 single point of a slab in our DFT code (84 atoms): 220 s on 60 vCPUs (AMD EPYC).", "r²SCAN+rVV10 single point of a slab in our DFT code, 2 runs (36 to 48 atoms): 35 to 110 s each on 16 vCPUs (AMD EPYC, Intel Xeon)."]}